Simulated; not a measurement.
{"material": "R-3m RbErO₂(10-14) on P2₁/c La₂SiO₅(100)", "family": "junctions of semiconductors and insulators", "design": {"substrate": "La2SiO5", "film": "RbErO2", "fit": 1}, "method": "One abrupt interface between two stoichiometric slabs in vacuum, at 0 K, with the film strained to the substrate. Indices are on the axes of each space group's standard setting. Each crystal was relaxed beforehand in r²SCAN+rVV10 in VASP. The learned potential PET-MAD ranked its faces and endings, and with D3 chose the arrangement, and but for magnetic metals and some other magnets set the film's thinning and inner displacements and each slab's far face, which DFT holds as they are. r²SCAN+rVV10 in our DFT code (PAW, 480 eV, dipole correction) relaxed up to 6 Å on each side of the interface, and the same atoms of each slab alone, for up to three pairs of endings. The values are those of the pair with the highest work of separation less the cost of its two cuts, which is the potential's less what the bare slabs gain in DFT. Band edges are those of the unstrained bulk crystals in HSE06, plus any spin–orbit shift from r²SCAN in VASP, lined up by the atoms' potentials in each slab's middle, and followed to the interface along any field there.", "check_against_measurements": {"summary": "The valence offsets were compared with published measurements on 103 pairs, whatever face was measured, and the conduction offsets on 40, many of them derived from measured gaps. They were 0.91 and 0.93 eV off (root mean square). Half of the valence offsets were within 0.38 eV, but 19 missed by over 1 eV, and the worst by 3.9 eV. Sorted afterwards, those with a face that is said to be made neutral by a partly filled plane, or with a warning of a field, did no better than predicting no change, and those with a gap of over 6 eV were about 1.2 eV off. The work and the dipole are unchecked. About a fifth of the library was added after this comparison: most of its magnets, ordered alloys and semimetals, every crystal of over 24 atoms, and those with Pr, Nd or a noble gas.", "properties": {"valence offset": {"bar": "missed, with a mean error in a change of 0.92 eV, against a bar of 0.35 and 1.76 for predicting no change", "least_change_taken_as_resolved": "0.95 eV"}, "conduction offset": {"bar": "missed, with a mean error in a change of 0.70 eV, against a bar of 0.35 and 1.42 for predicting no change", "least_change_taken_as_resolved": "0.95 eV"}}}, "known_limit": "Where our DFT code holds a lanthanide's 4f shell in the core, it uses pslibrary's PAW files with an added f projector. That projector was set by agreement with VASP, so a repeat in VASP isn't wholly independent.", "warnings": ["The 4f electrons of Er are held in the core, as for a trivalent atom, by pslibrary's PAW files with an added f projector that was set by agreement with VASP.", "Only those faces of La₂SiO₅ that have small cells were tried, so it may have one of lower energy.", "Nothing tests how far the two crystals would react in time, or whether this interface could be grown. Other faces, endings or oxygen contents can give very different values."], "substrate": {"formula": "La2SiO5", "space_group": "P2_1/c", "lattice_lengths_A": [9.279, 7.502, 7.012], "face": "(100)", "cells_in_the_ending": 1, "outer_planes_before_relaxing": "La₂O₂, O₂ at 0.4 Å, Si₂O₂ at 1.0 Å, O₄ at 2.6 Å", "on_the_relaxed_bare_face": "each element's outermost atom lies at a depth of 0.0 Å for O, 0.1 Å for La and 0.6 Å for Si", "hse06_gap_eV": 6.24, "r2scan_rvv10_gap_without_spin_orbit_coupling_eV": 5.07, "spin_orbit_coupling_included": true, "bare_ionisation_energy_eV": 6.05, "bare_electron_affinity_eV": -0.2}, "film": {"formula": "RbErO2", "space_group": "R-3m", "lattice_lengths_A": [3.425, 3.425, 19.4], "face": "(10-14)", "cells_in_the_ending": 1, "outer_planes_before_relaxing": "RbErO, O at 0.5 Å, RbErO at 2.7 Å", "on_the_relaxed_bare_face": "each element's outermost atom lies at a depth of 0.0 Å for Rb, 0.3 Å for O and 0.5 Å for Er", "note": "The lattice lengths are the unstrained crystal's, and the bare levels the strained film's.", "hse06_gap_eV": 5.09, "r2scan_rvv10_gap_without_spin_orbit_coupling_eV": 4.09, "spin_orbit_coupling_included": true, "bare_ionisation_energy_eV": 4.79, "bare_electron_affinity_eV": -0.3}, "fit": "2 cells of RbErO₂(10-14) on 1 of La₂SiO₅(100), with [1-210] along [001], in 52.6 Å² and 160 atoms; the film is strained by +2.4% and −1.0% in the plane and +0.2% along its normal", "values": {"valence_offset_eV": 0.56, "conduction_offset_eV": -0.59, "work_of_separation_J_per_m2": 1.24, "shortest_distance_across_A": 2.42, "interface_dipole_eV": -0.7, "alignment": "straddling (type I), with the lower conduction edge in RbErO₂ and the higher valence edge in RbErO₂"}, "standard_errors": {}, "definitions": {"valence_offset_eV": "The film's valence edge less the substrate's.", "conduction_offset_eV": "The film's conduction edge less the substrate's.", "work_of_separation_J_per_m2": "The energy to part the interface into two relaxed slabs, with the film still strained.", "shortest_distance_across_A": "The shortest distance between an atom of the substrate and one of the film.", "interface_dipole_eV": "How far joining raises the film's levels against the substrate's, from where a common vacuum level puts them."}, "search": ["the learned potential PET-MAD, with D3's dispersion, relaxed 32 placings, and has a work of separation of 1.20 J/m² for this one", "La₂SiO₅ ends, before relaxing and in one cell of its face, in La₂O₂, O₂ at 0.4 Å, Si₂O₂ at 1.0 Å, O₄ at 2.6 Å", "RbErO₂ ends, before relaxing and in one cell of its face, in RbErO, O at 0.5 Å, RbErO at 2.7 Å", "the potential has no spin, and was given Y in place of Er"], "other_endings": [], "bonding": "shortest distance across 2.42 Å (O–La, the film's atom first); contacts within 1.17 times their covalent radii and 0.7 Å of both atoms' shortest: O–La 3.8 per nm² at 2.42–2.47 Å, Er–O 1.9 per nm² at 2.49 Å, Rb–O 9.5 per nm² at 2.74–3.01 Å, Rb–Si 1.9 per nm² at 3.39 Å", "structure": {"cell_A": [[7.012, 0.0, 0.0], [0.0, 7.502, 0.0], [0.0, 0.0, 60.48]], "symbols": "O O La La O O Si Si O O O O O O La La La La O O O O O O Si Si O O La La O O O O La La O O Si Si O O O O O O La La La La O O O O O O Si Si O O La La O O O O La La O O Si Si O O O O O O La La La La O O O O O O Si Si O O La La O O O Rb Er O O Rb Er O O Rb Er O O Rb Er O O Rb Er O O Rb Er O O Rb Er O O Rb Er O O Rb Er O O Rb Er O O Rb Er O O Rb Er O O Rb Er O O Rb Er O O Rb Er O O Rb Er O", "substrate_atoms": 96, "positions_from_the_learned_potential_A": [[3.19, 2.06, 7.59], [6.69, 1.68, 7.6], [3.08, 4.42, 7.57], [6.58, 6.83, 7.57], [5.38, 4.18, 7.55], [1.88, 7.06, 7.55], [3.0, 0.57, 8.18], [6.5, 3.17, 8.19], [0.81, 4.18, 8.22], [4.32, 7.07, 8.22], [2.75, 0.82, 9.83], [6.26, 2.93, 9.83], [3.13, 4.63, 9.82], [6.64, 6.61, 9.82], [0.79, 4.69, 10.71], [4.3, 6.56, 10.7], [4.02, 2.74, 10.95], [0.52, 1.01, 10.95], [1.76, 2.82, 11.84], [5.26, 0.93, 11.83], [2.02, 6.49, 11.9], [5.53, 4.76, 11.9], [4.12, 3.22, 13.42], [0.61, 0.53, 13.42], [1.83, 6.92, 13.47], [5.33, 4.34, 13.47], [6.6, 3.47, 14.04], [3.09, 0.28, 14.04], [1.92, 2.6, 14.26], [5.43, 1.15, 14.26], [1.59, 5.65, 14.42], [5.09, 5.61, 14.42], [0.29, 1.86, 16.05], [3.79, 1.89, 16.05], [6.96, 4.91, 16.21], [3.46, 6.35, 16.21], [2.29, 4.03, 16.43], [5.79, 7.22, 16.43], [0.05, 0.58, 17.01], [3.55, 3.17, 17.01], [4.77, 4.28, 17.06], [1.26, 6.97, 17.06], [6.86, 0.99, 18.58], [3.36, 2.76, 18.58], [0.12, 4.7, 18.64], [3.62, 6.55, 18.64], [4.86, 4.69, 19.53], [1.36, 6.57, 19.53], [1.06, 2.82, 19.74], [4.57, 0.94, 19.74], [5.81, 2.8, 20.63], [2.3, 0.95, 20.63], [6.07, 6.51, 20.68], [2.57, 4.74, 20.68], [1.16, 3.22, 22.21], [4.66, 0.53, 22.21], [5.88, 6.92, 22.26], [2.37, 4.34, 22.26], [3.64, 3.47, 22.84], [0.13, 0.28, 22.84], [5.97, 2.6, 23.06], [2.47, 1.15, 23.06], [5.64, 5.65, 23.22], [2.13, 5.61, 23.22], [4.34, 1.86, 24.85], [0.83, 1.89, 24.85], [4.0, 4.91, 25.01], [0.5, 6.35, 25.01], [6.34, 4.03, 25.22], [2.83, 7.22, 25.22], [4.1, 0.58, 25.8], [0.59, 3.17, 25.8], [1.8, 4.28, 25.85], [5.31, 6.97, 25.85], [3.93, 1.0, 27.37], [0.38, 2.77, 27.36], [4.19, 4.68, 27.44], [0.61, 6.5, 27.43], [1.88, 4.7, 28.33], [5.39, 6.52, 28.34], [5.13, 2.82, 28.59], [1.59, 0.92, 28.47], [2.8, 2.79, 29.37], [6.33, 0.94, 29.34], [3.07, 6.59, 29.34], [6.74, 4.52, 29.65], [5.16, 3.26, 31.26], [1.61, 0.47, 30.99], [2.9, 6.91, 30.96], [6.45, 4.32, 31.28], [0.55, 3.37, 32.08], [4.11, 0.41, 31.41], [2.84, 2.77, 31.68], [6.35, 0.87, 31.74], [2.74, 5.52, 31.73], [6.25, 5.8, 31.9], [4.39, 7.36, 52.63], [6.15, 2.19, 52.93], [6.14, 5.99, 52.36], [0.88, 4.43, 52.23], [6.14, 5.83, 50.19], [4.39, 0.66, 49.97], [4.39, 4.31, 49.95], [6.14, 2.87, 49.65], [4.39, 4.34, 47.63], [6.14, 6.58, 47.35], [6.14, 2.83, 47.35], [0.88, 1.31, 47.08], [6.14, 2.81, 45.09], [4.39, 5.05, 44.82], [4.39, 1.3, 44.82], [6.14, 7.28, 44.54], [4.39, 1.28, 42.56], [6.14, 3.52, 42.28], [6.14, 7.27, 42.28], [0.88, 5.75, 42.01], [6.14, 7.25, 40.02], [4.39, 1.99, 39.75], [4.39, 5.74, 39.75], [6.14, 4.22, 39.47], [4.39, 5.67, 37.46], [6.16, 0.34, 36.95], [6.15, 4.24, 37.19], [0.88, 2.71, 36.8], [6.09, 4.17, 34.94], [4.42, 6.24, 33.93], [4.41, 2.72, 34.75], [6.16, 1.32, 34.1], [0.88, 7.36, 52.63], [2.65, 2.19, 52.93], [2.63, 5.99, 52.36], [4.39, 4.43, 52.23], [2.63, 5.83, 50.19], [0.89, 0.66, 49.97], [0.88, 4.31, 49.95], [2.64, 2.87, 49.65], [0.88, 4.34, 47.63], [2.64, 6.58, 47.35], [2.64, 2.83, 47.35], [4.39, 1.31, 47.08], [2.64, 2.81, 45.09], [0.88, 5.05, 44.82], [0.88, 1.3, 44.82], [2.64, 7.28, 44.54], [0.88, 1.28, 42.56], [2.64, 3.52, 42.28], [2.64, 7.27, 42.28], [4.39, 5.75, 42.01], [2.64, 7.25, 40.02], [0.88, 1.99, 39.75], [0.88, 5.74, 39.75], [2.64, 4.22, 39.47], [0.88, 5.67, 37.46], [2.62, 0.35, 37.0], [2.62, 4.24, 37.17], [4.38, 2.65, 36.89], [2.68, 4.2, 34.92], [1.08, 6.26, 33.91], [0.84, 2.84, 34.56], [2.63, 1.64, 33.84]], "relaxed_positions_A": [[3.19, 2.06, 7.59], [6.69, 1.68, 7.6], [3.08, 4.42, 7.57], [6.58, 6.83, 7.57], [5.38, 4.18, 7.55], [1.88, 7.06, 7.55], [3.0, 0.57, 8.18], [6.5, 3.17, 8.19], [0.81, 4.18, 8.22], [4.32, 7.07, 8.22], [2.75, 0.82, 9.83], [6.26, 2.93, 9.83], [3.13, 4.63, 9.82], [6.64, 6.61, 9.82], [0.79, 4.69, 10.71], [4.3, 6.56, 10.7], [4.02, 2.74, 10.95], [0.52, 1.01, 10.95], [1.76, 2.82, 11.84], [5.26, 0.93, 11.83], [2.02, 6.49, 11.9], [5.53, 4.76, 11.9], [4.12, 3.22, 13.42], [0.61, 0.53, 13.42], [1.83, 6.92, 13.47], [5.33, 4.34, 13.47], [6.6, 3.47, 14.04], [3.09, 0.28, 14.04], [1.92, 2.6, 14.26], [5.43, 1.15, 14.26], [1.59, 5.65, 14.42], [5.09, 5.61, 14.42], [0.29, 1.86, 16.05], [3.79, 1.89, 16.05], [6.96, 4.91, 16.21], [3.46, 6.35, 16.21], [2.29, 4.03, 16.43], [5.79, 7.22, 16.43], [0.05, 0.58, 17.01], [3.55, 3.17, 17.01], [4.77, 4.28, 17.06], [1.26, 6.97, 17.06], [6.86, 0.99, 18.58], [3.36, 2.76, 18.58], [0.12, 4.7, 18.64], [3.62, 6.55, 18.64], [4.86, 4.69, 19.53], [1.36, 6.57, 19.53], [1.06, 2.82, 19.74], [4.57, 0.94, 19.74], [5.81, 2.8, 20.63], [2.3, 0.95, 20.63], [6.07, 6.51, 20.68], [2.57, 4.74, 20.68], [1.16, 3.22, 22.21], [4.66, 0.53, 22.21], [5.88, 6.92, 22.26], [2.37, 4.34, 22.26], [3.64, 3.47, 22.84], [0.13, 0.28, 22.84], [5.97, 2.6, 23.06], [2.47, 1.15, 23.06], [5.64, 5.65, 23.22], [2.13, 5.61, 23.22], [4.34, 1.86, 24.85], [0.83, 1.89, 24.85], [4.0, 4.91, 25.01], [0.5, 6.35, 25.01], [6.34, 4.03, 25.22], [2.83, 7.22, 25.22], [4.1, 0.58, 25.8], [0.59, 3.17, 25.8], [1.8, 4.28, 25.85], [5.31, 6.97, 25.85], [3.92, 1.0, 27.37], [0.38, 2.77, 27.37], [4.19, 4.67, 27.46], [0.61, 6.51, 27.45], [1.88, 4.7, 28.33], [5.38, 6.53, 28.34], [5.14, 2.82, 28.62], [1.6, 0.92, 28.48], [2.81, 2.8, 29.39], [6.34, 0.94, 29.35], [3.07, 6.59, 29.35], [6.73, 4.51, 29.68], [5.17, 3.26, 31.33], [1.61, 0.46, 31.0], [2.9, 6.9, 30.98], [6.45, 4.33, 31.32], [0.56, 3.39, 32.13], [4.11, 0.4, 31.43], [2.84, 2.77, 31.7], [6.35, 0.85, 31.76], [2.74, 5.51, 31.75], [6.26, 5.81, 31.92], [4.41, 7.34, 52.47], [6.17, 2.17, 52.77], [6.16, 5.97, 52.2], [0.9, 4.41, 52.07], [6.16, 5.81, 50.03], [4.41, 0.64, 49.81], [4.41, 4.29, 49.79], [6.16, 2.85, 49.49], [4.41, 4.32, 47.47], [6.16, 6.56, 47.2], [6.16, 2.81, 47.19], [0.9, 1.3, 46.92], [6.16, 2.79, 44.94], [4.41, 5.03, 44.66], [4.41, 1.28, 44.66], [6.16, 7.27, 44.39], [4.41, 1.26, 42.4], [6.16, 3.5, 42.13], [6.16, 7.25, 42.12], [0.9, 5.73, 41.85], [6.16, 7.23, 39.87], [4.41, 1.97, 39.59], [4.41, 5.72, 39.59], [6.16, 4.2, 39.32], [4.41, 5.64, 37.35], [6.18, 0.34, 36.88], [6.18, 4.24, 37.09], [0.9, 2.74, 36.73], [6.11, 4.16, 34.88], [4.42, 6.27, 33.94], [4.44, 2.74, 34.7], [6.18, 1.34, 34.12], [0.9, 7.34, 52.47], [2.67, 2.17, 52.77], [2.66, 5.97, 52.2], [4.41, 4.41, 52.07], [2.66, 5.81, 50.03], [0.91, 0.64, 49.81], [0.9, 4.29, 49.79], [2.66, 2.85, 49.49], [0.9, 4.32, 47.47], [2.66, 6.56, 47.2], [2.66, 2.81, 47.19], [4.41, 1.3, 46.92], [2.66, 2.79, 44.94], [0.9, 5.03, 44.66], [0.9, 1.28, 44.66], [2.66, 7.27, 44.39], [0.9, 1.26, 42.4], [2.66, 3.5, 42.13], [2.66, 7.25, 42.12], [4.41, 5.73, 41.85], [2.66, 7.23, 39.87], [0.9, 1.97, 39.59], [0.9, 5.72, 39.59], [2.66, 4.2, 39.32], [0.91, 5.65, 37.34], [2.64, 0.35, 36.87], [2.64, 4.23, 37.07], [4.4, 2.68, 36.8], [2.71, 4.17, 34.85], [1.08, 6.23, 33.91], [0.85, 2.83, 34.54], [2.65, 1.62, 33.88]], "largest_force_eV_per_A": 0.012}, "notes_on_the_results": {"warnings": ["In the slab of RbErO₂, the elements' potentials have shifted from the bulk's by amounts that differ by 0.63 eV, and their mean places its edges."]}, "run_times": ["structure search with the learned potential PET-MAD and D3 (160 atoms): 428 s on 16 vCPUs (AMD EPYC).", "r²SCAN+rVV10 potentials and edges of a bulk crystal in our DFT code, 2 runs (4 to 32 atoms): 5 to 19 s each on 16 vCPUs (AMD EPYC, Intel Xeon).", "HSE06 band edges of a bulk crystal in our DFT code (32 atoms): 12 s on 60 vCPUs (AMD EPYC).", "HSE06 band edges of a bulk crystal in our DFT code (4 atoms): 30 s on 16 vCPUs (Intel Xeon).", "r²SCAN+rVV10 relaxation of a slab in our DFT code, 3 runs (64 to 160 atoms): 52 to 295 s each on 16 vCPUs (AMD EPYC, Intel Xeon).", "r²SCAN+rVV10 single point of a slab in our DFT code, 3 runs (64 to 160 atoms): 25 to 266 s each on 16 vCPUs (AMD EPYC)."]}